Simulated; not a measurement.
{"formula": "BaSc4Zn5", "space_group": "P4/mmm", "property": "magnetic ground state among collinear orders", "method": {"name": "r²SCAN", "program": "dft", "known_error": "On metals with no moment on V to Ni or in an f shell in our tests, it told rightly whether a magnet has a net moment or is an antiferromagnet in 4 of 7, gave moments to 7 of 18 that have no magnetic order, and made weak magnets' moments several times too large. Its competing phases and elements may have used any of our builds. Put on one zero, their energies agreed within 0.13 meV per atom in nine of ten, but about one magnetic run in fifty ended in another state."}, "values": {"magnetic_order": "none", "kind_of_order_is_decided_in_this_method": true, "net_moment_μB_per_formula_unit": 0.0}, "structure": {"cell": {"a": 3.42, "c": 17.635}, "sites": [["Ba", "1a", 0, 0, 0], ["Sc", "2g", 0, 0, 0.2234], ["Sc", "2g", 0, 0, 0.408], ["Zn", "1d", 0.5, 0.5, 0.5], ["Zn", "2h", 0.5, 0.5, 0.1407], ["Zn", "2h", 0.5, 0.5, 0.3149]], "relaxed_in": "r²SCAN", "starting_structure": "a guess, made by putting other elements into a structure that a learned potential had relaxed, and scaling its cell"}, "ground_state": {"method": "r²SCAN", "program": "dft", "energy_above_hull_meV_per_atom": 55}, "notes_on_the_results": {"notes": ["No lower state came from starting with parallel or opposed spins."]}}